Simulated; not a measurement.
{"formula": "LaInPO", "space_group": "R-3m", "property": "Bader charges", "method": {"name": "r²SCAN, with Bader's analysis of the density", "program": "our DFT code", "known_error": "In our tests on over 100 crystals, our DFT code's and VASP's mean charges of an element differed by 0.01 e in the median, and by about 0.3 e at most, in perchlorates, where our DFT code's match a calculation with all the electrons."}, "notes": ["A Bader charge is not an oxidation state: in a salt it's usually smaller, and in an alloy it also counts how the atoms share the space.", "Our own script averages the atoms' charges, and gives any maximum of the density on a bond between two like atoms of a non-metal or metalloid to those atoms.", "The remaining notes are on the crystal's structure and ground state.", "The gap in r²SCAN is typically 20 to 30% too narrow, by our tests."], "structure": {"cell": {"a": 4.064, "c": 36.991}, "sites": [["La", "6c", 0, 0, 0.2077], ["In", "6c", 0, 0, 0.0377], ["P", "6c", 0, 0, 0.4022], ["O", "6c", 0, 0, 0.1428]], "relaxed_in": "r²SCAN", "starting_structure": "a guess, made by putting other elements into another crystal's structure, and relaxing or resizing it with learned potentials"}, "values": {"mean_charges_e": {"La": 2.0, "In": 0.67, "P": -1.3, "O": -1.37}, "mean_basin_volumes_Å3": {"La": 19.9, "In": 24.7, "P": 28.4, "O": 15.2}}, "ground_state": {"method": "r²SCAN", "program": "our DFT code", "energy_above_hull_meV_per_atom": 0, "magnetic_order": "none"}, "run_times": {"this_property": ["Our DFT code, r²SCAN single point with Bader charges (8 atoms, 256 k-points): 13 s on 4 vCPUs (AMD EPYC)."]}}